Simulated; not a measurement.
{"formula": "K7NbP4", "space_group": "Pmn2_1", "property": "Bader charges", "method": {"name": "r²SCAN+rVV10, with Bader's analysis of the density", "program": "our DFT code", "known_error": "In our tests on over 100 crystals, our DFT code's and VASP's mean charges of an element differed by 0.01 e in the median, and by about 0.3 e at most, in perchlorates, where our DFT code's match a calculation with all the electrons."}, "notes": ["Sites are numbered by element in the order of the structure's list, and are given only where an element's atoms differ by 0.05 e or more.", "A Bader charge is not an oxidation state: in a salt it's usually smaller, and in an alloy it also counts how the atoms share the space.", "Our own script averages the atoms' charges, and gives any maximum of the density on a bond between two like atoms of a non-metal or metalloid to those atoms.", "The remaining notes are on the crystal's structure and ground state.", "The gap in r²SCAN+rVV10 is typically 20 to 30% too narrow, by our tests."], "structure": {"cell": {"a": 9.914, "b": 8.924, "c": 8.06}, "sites": [["K", "2a", 0, 0.0413, 0], ["K", "2a", 0, 0.3434, 0.206], ["K", "2a", 0, 0.9097, 0.4717], ["K", "4b", 0.2089, 0.5354, 0.4921], ["K", "4b", 0.2141, 0.1669, 0.6624], ["Nb", "2a", 0, 0.6781, 0.8679], ["P", "2a", 0, 0.4162, 0.7902], ["P", "2a", 0, 0.6862, 0.1651], ["P", "4b", 0.2031, 0.8095, 0.7733]], "relaxed_in": "r²SCAN+rVV10", "starting_structure": "a guess, made by putting other elements into another crystal's structure, and relaxing or resizing it with learned potentials"}, "values": {"mean_charges_e": {"K": 0.74, "Nb": 1.45, "P": -1.66}, "charges_of_unlike_sites_e": {"P1": -1.65, "P2": -1.61, "P3": -1.7}, "mean_basin_volumes_Å3": {"K": 23.0, "Nb": 16.6, "P": 44.7}}, "ground_state": {"method": "r²SCAN+rVV10", "program": "our DFT code", "energy_above_hull_meV_per_atom": 0, "magnetic_order": "none"}, "run_times": {"this_property": ["Our DFT code, r²SCAN+rVV10 single point with Bader charges (24 atoms, 54 k-points): 41 s on 16 vCPUs (Intel Xeon)."]}}